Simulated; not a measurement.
{"material": "Pnma SnS(100) on P-4m2 AlInAs₂(100) [zincblende (110)]", "family": "junctions of semiconductors and insulators", "design": {"substrate": "AlInAs2", "film": "SnS", "fit": 1}, "method": "One abrupt interface between two stoichiometric slabs in vacuum, at 0 K, with the film strained to the substrate. Indices are on the axes of each space group's standard setting. Each crystal was relaxed beforehand in r²SCAN+rVV10 in VASP. The learned potential PET-MAD ranked its faces and endings, and with D3 chose the arrangement, and but for magnetic metals and some other magnets set the film's thinning and inner displacements and each slab's far face, which DFT holds as they are. r²SCAN+rVV10 in our DFT code (PAW, 480 eV, dipole correction) relaxed up to 6 Å on each side of the interface, and the same atoms of each slab alone, for up to three pairs of endings. The values are those of the pair with the highest work of separation less the cost of its two cuts, which is the potential's less what the bare slabs gain in DFT. Band edges are those of the unstrained bulk crystals in HSE06, plus any spin–orbit shift, lined up by the atoms' potentials in each slab's middle, and followed to the interface along any field there. The spin–orbit shifts of AlInAs₂ and SnS are from r²SCAN in VASP.", "check_against_measurements": {"summary": "The valence offsets were compared with published measurements on 103 pairs, whatever face was measured, and the conduction offsets on 40, many of them derived from measured gaps. They were 0.91 and 0.93 eV off (root mean square). Half of the valence offsets were within 0.38 eV, but 19 missed by over 1 eV, and the worst by 3.9 eV. Sorted afterwards, those with a face that is said to be made neutral by a partly filled plane, or with a warning of a field, did no better than predicting no change, and those with a gap of over 6 eV were about 1.2 eV off. The work and the dipole are unchecked. About a fifth of the library was added after this comparison: most of its magnets, ordered alloys and semimetals, every crystal of over 24 atoms, and those with Pr, Nd or a noble gas.", "properties": {"valence offset": {"bar": "missed, with a mean error in a change of 0.92 eV, against a bar of 0.35 and 1.76 for predicting no change", "least_change_taken_as_resolved": "0.95 eV"}, "conduction offset": {"bar": "missed, with a mean error in a change of 0.70 eV, against a bar of 0.35 and 1.42 for predicting no change", "least_change_taken_as_resolved": "0.95 eV"}}}, "warnings": ["Under this face, AlInAs₂'s ordered cell has planes with unlike shares of In and Al, where a random alloy's are alike. So its bare levels and the values belong to this ordering and ending, and needn't be the alloy's.", "AlInAs₂ is a small ordered cell, which stands for a crystal whose mixed atoms are usually disordered. Its gap and band edges may differ from a random one's by a few tenths of an eV.", "Nothing tests how far the two crystals would react in time, or whether this interface could be grown. Other faces, endings or oxygen contents can give very different values."], "caution": "Some of these results are doubtful; see the notes after them.", "substrate": {"formula": "AlInAs2", "space_group": "P-4m2", "lattice_lengths_A": [4.14, 4.14, 5.898], "face": "(100)", "cells_in_the_ending": 1, "outer_planes_before_relaxing": "AlAs, InAs at 2.1 Å", "on_the_relaxed_bare_face": "each element's outermost atom lies at a depth of 0.0 Å for As, 0.8 Å for Al and 2.2 Å for In", "hse06_gap_eV": 1.4, "r2scan_rvv10_gap_without_spin_orbit_coupling_eV": 1.22, "spin_orbit_coupling_included": true, "bare_ionisation_energy_eV": 5.45, "bare_electron_affinity_eV": 4.05}, "film": {"formula": "SnS", "space_group": "Pnma", "lattice_lengths_A": [11.164, 3.962, 4.426], "face": "(100)", "cells_in_the_ending": 1, "outer_planes_before_relaxing": "Sn, S at 0.3 Å, S at 2.6 Å, Sn at 2.9 Å", "on_the_relaxed_bare_face": "each element's outermost atom lies at a depth of 0.0 Å for Sn and 0.3 Å for S", "note": "The lattice lengths are the unstrained crystal's, and the bare levels the strained film's.", "hse06_gap_eV": 1.13, "r2scan_rvv10_gap_without_spin_orbit_coupling_eV": 1.05, "spin_orbit_coupling_included": true, "bare_ionisation_energy_eV": 4.75, "bare_electron_affinity_eV": 3.62}, "fit": "4 cells of SnS(100) on 3 of AlInAs₂(100), with [010] along [010], in 73.3 Å² and 136 atoms; the film is strained by +4.5% and −0.1% in the plane and −1.3% along its normal", "values": {"valence_offset_eV": -0.18, "conduction_offset_eV": -0.45, "work_of_separation_J_per_m2": 0.46, "shortest_distance_across_A": 2.26, "interface_dipole_eV": -0.88, "alignment": "staggered (type II), with the lower conduction edge in SnS and the higher valence edge in AlInAs₂"}, "standard_errors": {}, "definitions": {"valence_offset_eV": "The film's valence edge less the substrate's.", "conduction_offset_eV": "The film's conduction edge less the substrate's.", "work_of_separation_J_per_m2": "The energy to part the interface into two relaxed slabs, with the film still strained.", "shortest_distance_across_A": "The shortest distance between an atom of the substrate and one of the film.", "interface_dipole_eV": "How far joining raises the film's levels against the substrate's, from where a common vacuum level puts them."}, "search": ["the learned potential PET-MAD, with D3's dispersion, relaxed 32 placings of 2 pairs of endings, and has a work of separation of 0.47 J/m² for this one", "AlInAs₂ ends, before relaxing and in one cell of its face, in AlAs, InAs at 2.1 Å", "SnS ends, before relaxing and in one cell of its face, in Sn, S at 0.3 Å, S at 2.6 Å, Sn at 2.9 Å", "AlInAs₂'s indices are on its ordered cell's axes, and its (100) is the (110) face of its parent zincblende"], "other_endings": ["in the same DFT with AlInAs₂ ending in InAs, AlAs at 2.1 Å, which ranks 0.14 J/m² behind: valence offset +0.18 eV, conduction offset −0.09 eV, dipole −0.41 eV and work of separation 0.32 J/m², with a bare ionisation energy of 5.33 eV for AlInAs₂ and S–As nearest across (its joined cell's furthest atom, of In, moved 0.62 Å)"], "bonding": "shortest distance across 2.26 Å (S–Al, the film's atom first); contacts within 1.17 times their covalent radii and 0.7 Å of both atoms' shortest: S–Al 2.7 per nm² at 2.26–2.31 Å, Sn–As 2.7 per nm² at 2.72–2.80 Å", "structure": {"cell_A": [[4.14, 0.0, 0.0], [0.0, 17.695, 0.0], [0.0, 0.0, 60.48]], "symbols": "In As Al As In As Al As In As Al As In As Al As In As Al As In As Al As In As Al As In As Al As In As Al As In As Al As In As Al As In As Al As In As Al As In As Al As In As Al As In As Al As In As Al As In As Al As Sn S S Sn Sn S S Sn Sn S S Sn Sn S S Sn Sn S S Sn Sn S S Sn Sn S S Sn Sn S S Sn Sn S S Sn Sn S S Sn Sn S S Sn Sn S S Sn Sn S S Sn Sn S S Sn Sn S S Sn Sn S S Sn", "substrate_atoms": 72, "positions_from_the_learned_potential_A": [[4.14, 17.25, 8.2], [2.07, 4.08, 7.55], [2.07, 2.95, 9.73], [0.0, 1.6, 9.79], [0.0, 17.68, 11.89], [2.07, 4.27, 11.85], [2.07, 2.95, 13.93], [0.0, 1.6, 13.93], [0.0, 0.0, 16.0], [2.07, 4.3, 16.0], [2.07, 2.95, 18.07], [0.0, 1.6, 18.07], [0.0, 0.0, 20.14], [2.07, 4.3, 20.14], [2.07, 2.95, 22.21], [0.0, 1.6, 22.21], [0.0, 0.0, 24.28], [2.07, 4.3, 24.28], [2.07, 2.92, 26.31], [4.14, 1.57, 26.39], [4.14, 17.63, 28.47], [2.07, 4.33, 28.37], [2.06, 2.56, 30.0], [4.14, 1.47, 30.67], [4.14, 5.46, 8.2], [2.07, 9.97, 7.55], [2.07, 8.85, 9.73], [0.0, 7.5, 9.79], [0.0, 5.88, 11.89], [2.07, 10.16, 11.85], [2.07, 8.85, 13.93], [0.0, 7.5, 13.93], [0.0, 5.9, 16.0], [2.07, 10.2, 16.0], [2.07, 8.85, 18.07], [0.0, 7.5, 18.07], [0.0, 5.9, 20.14], [2.07, 10.2, 20.14], [2.07, 8.85, 22.21], [0.0, 7.5, 22.21], [0.0, 5.9, 24.28], [2.07, 10.2, 24.28], [2.07, 8.83, 26.32], [4.14, 7.47, 26.37], [4.14, 5.95, 28.53], [2.07, 10.24, 28.29], [2.07, 8.87, 30.29], [4.14, 7.54, 30.59], [4.14, 11.36, 8.2], [2.07, 15.87, 7.55], [2.07, 14.74, 9.73], [0.0, 13.4, 9.79], [0.0, 11.78, 11.89], [2.07, 16.06, 11.85], [2.07, 14.75, 13.93], [0.0, 13.4, 13.93], [0.0, 11.8, 16.0], [2.07, 16.09, 16.0], [2.07, 14.75, 18.07], [0.0, 13.4, 18.07], [0.0, 11.8, 20.14], [2.07, 16.09, 20.14], [2.07, 14.75, 22.21], [0.0, 13.4, 22.21], [0.0, 11.8, 24.28], [2.07, 16.09, 24.28], [2.07, 14.75, 26.36], [4.14, 13.42, 26.35], [4.14, 11.82, 28.42], [2.07, 16.04, 28.48], [2.06, 14.69, 30.59], [4.13, 13.33, 30.56], [2.06, 0.4, 52.93], [4.13, 2.11, 52.61], [2.06, 17.6, 50.39], [4.13, 2.64, 50.07], [2.06, 1.58, 47.41], [4.13, 4.33, 47.07], [2.07, 2.12, 44.84], [4.13, 3.79, 44.5], [2.06, 0.48, 41.89], [4.13, 2.15, 41.56], [2.06, 17.64, 39.33], [4.14, 2.7, 38.99], [2.06, 1.33, 36.42], [4.13, 4.22, 36.09], [2.05, 2.02, 33.85], [4.13, 3.73, 33.53], [2.06, 13.67, 52.93], [4.13, 15.38, 52.61], [2.06, 13.18, 50.39], [4.13, 15.91, 50.07], [2.06, 14.85, 47.41], [4.13, 17.61, 47.07], [2.07, 15.39, 44.84], [4.13, 17.06, 44.5], [2.06, 13.75, 41.89], [4.13, 15.42, 41.56], [2.06, 13.21, 39.33], [4.14, 15.97, 38.99], [2.05, 14.45, 36.72], [4.13, 17.4, 36.08], [2.06, 15.76, 32.58], [4.13, 17.44, 33.17], [2.06, 9.25, 52.93], [4.13, 10.96, 52.61], [2.06, 8.75, 50.39], [4.13, 11.49, 50.07], [2.06, 10.42, 47.41], [4.13, 13.18, 47.07], [2.07, 10.97, 44.84], [4.13, 12.63, 44.5], [2.06, 9.33, 41.89], [4.13, 11.0, 41.56], [2.06, 8.79, 39.33], [4.14, 11.55, 38.99], [2.05, 10.08, 36.84], [4.12, 12.95, 36.24], [2.06, 10.27, 32.13], [4.13, 11.82, 32.82], [2.06, 4.83, 52.93], [4.13, 6.53, 52.61], [2.06, 4.33, 50.39], [4.13, 7.07, 50.07], [2.06, 6.0, 47.41], [4.13, 8.76, 47.07], [2.07, 6.54, 44.84], [4.13, 8.21, 44.5], [2.06, 4.91, 41.89], [4.13, 6.57, 41.56], [2.06, 4.36, 39.33], [4.14, 7.12, 38.99], [2.06, 5.88, 36.35], [4.13, 8.59, 36.26], [2.06, 6.21, 33.76], [4.13, 7.88, 33.38]], "relaxed_positions_A": [[4.14, 17.25, 8.2], [2.07, 4.08, 7.55], [2.07, 2.95, 9.73], [0.0, 1.6, 9.79], [0.0, 17.68, 11.89], [2.07, 4.27, 11.85], [2.07, 2.95, 13.93], [0.0, 1.6, 13.93], [0.0, 0.0, 16.0], [2.07, 4.3, 16.0], [2.07, 2.95, 18.07], [0.0, 1.6, 18.07], [0.0, 0.0, 20.14], [2.07, 4.3, 20.14], [2.07, 2.95, 22.21], [0.0, 1.6, 22.21], [0.0, 0.0, 24.28], [2.07, 4.3, 24.28], [2.07, 2.93, 26.32], [4.14, 1.56, 26.39], [4.14, 17.63, 28.47], [2.07, 4.33, 28.37], [2.07, 2.55, 30.0], [4.14, 1.46, 30.67], [4.14, 5.46, 8.2], [2.07, 9.97, 7.55], [2.07, 8.85, 9.73], [0.0, 7.5, 9.79], [0.0, 5.88, 11.89], [2.07, 10.16, 11.85], [2.07, 8.85, 13.93], [0.0, 7.5, 13.93], [0.0, 5.9, 16.0], [2.07, 10.2, 16.0], [2.07, 8.85, 18.07], [0.0, 7.5, 18.07], [0.0, 5.9, 20.14], [2.07, 10.2, 20.14], [2.07, 8.85, 22.21], [0.0, 7.5, 22.21], [0.0, 5.9, 24.28], [2.07, 10.2, 24.28], [2.07, 8.83, 26.32], [4.14, 7.46, 26.38], [4.14, 5.93, 28.54], [2.07, 10.25, 28.29], [2.06, 8.89, 30.3], [4.13, 7.54, 30.59], [4.14, 11.36, 8.2], [2.07, 15.87, 7.55], [2.07, 14.74, 9.73], [0.0, 13.4, 9.79], [0.0, 11.78, 11.89], [2.07, 16.06, 11.85], [2.07, 14.75, 13.93], [0.0, 13.4, 13.93], [0.0, 11.8, 16.0], [2.07, 16.09, 16.0], [2.07, 14.75, 18.07], [0.0, 13.4, 18.07], [0.0, 11.8, 20.14], [2.07, 16.09, 20.14], [2.07, 14.75, 22.21], [0.0, 13.4, 22.21], [0.0, 11.8, 24.28], [2.07, 16.09, 24.28], [2.07, 14.75, 26.36], [4.14, 13.42, 26.35], [4.14, 11.83, 28.43], [2.07, 16.04, 28.49], [2.06, 14.69, 30.61], [4.13, 13.33, 30.56], [2.06, 0.39, 52.94], [4.13, 2.1, 52.61], [2.05, 17.59, 50.4], [4.12, 2.63, 50.07], [2.06, 1.57, 47.41], [4.13, 4.32, 47.07], [2.06, 2.11, 44.85], [4.12, 3.77, 44.5], [2.06, 0.47, 41.9], [4.13, 2.14, 41.56], [2.05, 17.62, 39.33], [4.13, 2.69, 38.99], [2.06, 1.33, 36.42], [4.13, 4.24, 36.09], [2.06, 2.04, 33.87], [4.13, 3.74, 33.52], [2.06, 13.66, 52.94], [4.13, 15.37, 52.61], [2.05, 13.17, 50.4], [4.12, 15.9, 50.07], [2.06, 14.84, 47.41], [4.13, 17.59, 47.07], [2.06, 15.38, 44.85], [4.12, 17.05, 44.5], [2.06, 13.74, 41.9], [4.13, 15.41, 41.56], [2.05, 13.2, 39.33], [4.13, 15.96, 38.99], [2.06, 14.45, 36.77], [4.13, 17.39, 36.09], [2.06, 15.72, 32.62], [4.13, 17.42, 33.18], [2.06, 9.24, 52.94], [4.13, 10.95, 52.61], [2.05, 8.74, 50.4], [4.12, 11.48, 50.07], [2.06, 10.41, 47.41], [4.13, 13.17, 47.07], [2.06, 10.96, 44.85], [4.12, 12.62, 44.5], [2.06, 9.32, 41.9], [4.13, 10.99, 41.56], [2.05, 8.78, 39.33], [4.13, 11.53, 38.99], [2.06, 10.08, 36.87], [4.12, 12.97, 36.26], [2.06, 10.26, 32.16], [4.13, 11.82, 32.83], [2.06, 4.82, 52.94], [4.13, 6.52, 52.61], [2.05, 4.32, 50.4], [4.12, 7.06, 50.07], [2.06, 5.99, 47.41], [4.13, 8.75, 47.07], [2.06, 6.53, 44.85], [4.12, 8.2, 44.5], [2.06, 4.9, 41.9], [4.13, 6.56, 41.56], [2.05, 4.35, 39.33], [4.13, 7.11, 38.99], [2.06, 5.91, 36.36], [4.13, 8.6, 36.28], [2.06, 6.23, 33.79], [4.13, 7.89, 33.37]], "largest_force_eV_per_A": 0.028}, "notes_on_the_results": {"warnings": ["The joined cell has rearranged, moving an atom of S in SnS by 1.8 Å, and another search could end elsewhere.", "The comparison with measurements had no search of the whole zone, and took every spin–orbit shift from r²SCAN, so it doesn't test how the edges of SnS are found here."]}, "run_times": ["structure search with the learned potential PET-MAD and D3 (136 atoms): 310 s on 16 vCPUs (AMD EPYC).", "r²SCAN+rVV10 potentials and edges of a bulk crystal in our DFT code, 2 runs (4 to 8 atoms): 4 to 8 s each on 16 vCPUs (AMD EPYC, Intel Xeon).", "HSE06 band edges of a bulk crystal in our DFT code, 2 runs (4 to 8 atoms): 7 to 20 s each on 16 vCPUs (AMD EPYC, Intel Xeon).", "r²SCAN+rVV10 relaxation of a slab in our DFT code, 5 runs (64 to 136 atoms): 52 to 518 s each on 16 vCPUs (AMD EPYC, Intel Xeon).", "r²SCAN+rVV10 single point of a slab in our DFT code, 5 runs (64 to 136 atoms): 42 to 298 s each on 16 vCPUs (AMD EPYC).", "HSE06 band edges of AlInAs₂, at listed points and over the zone, in our DFT code (4 atoms): 10 s on 16 vCPUs (AMD EPYC).", "HSE06 band edges of SnS, at listed points and over the zone, in our DFT code (8 atoms): 13 s on 16 vCPUs (AMD EPYC)."]}